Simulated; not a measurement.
{"formula": "CsGd(NH2)4", "space_group": "Cc", "property": "Bader charges", "method": {"name": "r²SCAN, with Bader's analysis of the density", "program": "our DFT code", "known_error": "In our tests on over 100 crystals, our DFT code's and VASP's mean charges of an element differed by 0.01 e in the median, and by about 0.3 e at most, in perchlorates, where our DFT code's match a calculation with all the electrons."}, "notes": ["Sites are numbered by element in the order of the structure's list, and are given only where an element's atoms differ by 0.05 e or more.", "A Bader charge is not an oxidation state: in a salt it's usually smaller, and in an alloy it also counts how the atoms share the space.", "Our own script averages the atoms' charges, and gives any maximum of the density on a bond between two like atoms of a non-metal or metalloid to those atoms.", "The remaining notes are on the crystal's structure and ground state.", "The gap in r²SCAN is typically 20 to 30% too narrow, by our tests.", "r²SCAN can choose the wrong magnetic order, or give one to a crystal that really has none."], "structure": {"cell": {"a": 7.285, "b": 18.027, "c": 5.877, "beta": 112.59}, "sites": [["Cs", "4a", 0, 0.1918, 0], ["Gd", "4a", -0.0117, 0.4342, 1.0014], ["N", "4a", 0.2115, 0.3469, 0.9339], ["N", "4a", 0.1839, 0.4585, 0.4331], ["N", "4a", 0.29, 0.0408, 0.071], ["N", "4a", 0.2915, 0.1586, 0.5885], ["H", "4a", 0.1809, 0.3135, 0.784], ["H", "4a", 0.1531, 0.0173, 1.0233], ["H", "4a", 0.1438, 0.1594, 0.5559], ["H", "4a", 0.1854, 0.4246, 0.573], ["H", "4a", 0.2813, 0.0726, 0.9234], ["H", "4a", 0.3378, 0.374, 0.9455], ["H", "4a", 0.3257, 0.4776, 0.4851], ["H", "4a", 0.3566, 0.181, 0.7608]], "relaxed_in": "r²SCAN", "starting_structure": "a guess, made by putting other elements into another crystal's structure, and relaxing or resizing it with learned potentials"}, "values": {"mean_charges_e": {"Cs": 0.84, "Gd": 2.14, "N": -1.37, "H": 0.31}, "charges_of_unlike_sites_e": {"H1": 0.3, "H2": 0.31, "H3": 0.3, "H4": 0.34, "H5": 0.34, "H6": 0.29, "H7": 0.31, "H8": 0.3}, "mean_basin_volumes_Å3": {"Cs": 38.0, "Gd": 15.9, "N": 19.4, "H": 5.4}}, "ground_state": {"method": "r²SCAN", "program": "our DFT code", "energy_above_hull_meV_per_atom": 0, "magnetic_order": "antiferromagnetic"}, "run_times": {"this_property": ["Our DFT code, r²SCAN single point with Bader charges (28 atoms, 120 k-points, spin-polarised): 1.8 min on 16 vCPUs (Intel Xeon)."]}}